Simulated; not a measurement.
{"property": "nucleation of a metal on a surface: a small cluster, flat against heaped", "metal": "Rh", "atoms": 4, "substrate": "bare cubic TaN(100), distorted", "series": ["Rh clusters on bare cubic TaN(100), distorted, by the number of atoms", "Clusters of 4 atoms on bare cubic TaN(100), distorted, by the metal", "Clusters of 4 Rh atoms, by the substrate"], "slab": "The slab was cut from the bulk crystal, with 3 atomic layers. The lowest is held at the bulk's places. Its cell has 96 atoms. Real cubic TaN has vacancies. This perfect, thin slab distorts, which in r²SCAN+rVV10 lifts one top N in four and lowers the energy by about 0.17 eV for each top Ta. That pattern is this cell's, not a measured one, and another functional or an adsorbate can change it. ", "method": "Plane-wave PAW DFT, with a dipole correction, a 3×3 k-mesh and 0.15 eV of Gaussian smearing, from which the energies are extrapolated to none. PBEsol (cutoff 510 eV) chose the structures. r²SCAN+rVV10 (510 eV) and RPBE (510 eV) relaxed those again wherever they give a value, with no wider search. All are on r²SCAN+rVV10's lattice. In the DFT code each final energy had a search for lower electronic states with collinear spins, which doesn't try every magnetic order. There is no spin–orbit, zero-point or thermal term, and no vibrations were calculated. The free atom is in each method's lowest state, which needn't be the real atom's.", "search": "The learned potentials PET-MAD-S v1.6.0 and PET-OMat-S v1.0.0 (with D3) and a third one relaxed 450 random, grown and altered starts, and any that split or came within 4.3 Å of its periodic image was dropped. PBEsol at 450 eV on a 2×2 k-mesh shifted off Γ began to relax 23 of their low structures, and went on with 7, of which 2 had the full settings. A potential also chose some of the relaxations' steps, but every structure here ends on DFT's own forces (at most 0.06 eV/Å, or 0.08 in the other relaxed methods).", "definitions": "A cluster is heaped if an atom sits on top of others, or stands over 1.2 Å above one and clearly further from the slab, so an upright one counts. Any other is called flat, and can be tilted, puckered or even three-dimensional. Either may be a saddle. One under which a bond of the slab has parted counts apart, as reacted. Reactions, alloying and defects weren't searched for. But for their difference, the energies are of the lower of flat and heaped, and a positive binding is a gain.", "known_errors": "This method missed our own marks against measurements. In r²SCAN+rVV10, dimers' binding on metals had a median error of 47% (0.09 eV; always guessing the measured median gives 34%), too strong in 6 of 14, with the right sign in 10 of 11 changes over 0.1 eV. Lone atoms' binding, nearly all on metals, had a median error of 26% (0.53 eV; always guessing the measured median gives 15%), too strong in 21 of 26, with the right sign in 48 of 62 changes over 0.1 eV. Whether the flat cluster of six is the lower gave the observed wetting in 50 of 59 pairs, and wrongly said 'wets' in 9 and 'does not wet' in 0, while guessing that metals alone are wetted gets 50. No nitride, silica or passivated face was among these. A search of twice the effort from another seed, on 25 random pairs of this sort, ended over 0.1 eV lower for 8 of 129 structures and as much higher for 1 (by at most 1.2 eV, or 11% of that one's binding against free atoms). It found 6 forms that the first hadn't, and missed 3. With a denser mesh (and a metal one layer thicker) or a wider sheet, the binding per atom of 12 clusters of four against free atoms moved by at most 0.09 eV (2%). Heaped less flat moved by at most 0.11 eV (10% of its mean size), but for one case whose new search missed the lowest heap, by 2.0 eV.", "doubts": ["Some of these results are doubtful; see the notes after them."], "energies_eV": {"heaped less flat, for the whole cluster (positive if flat is lower)": {"PBEsol": 0.35}, "binding per atom, against lone adatoms": {"PBEsol": 0.37, "r²SCAN+rVV10": 0.34, "RPBE": 0.41}, "binding of the last atom, against a lone adatom": {"PBEsol": 0.58, "r²SCAN+rVV10": 0.83}, "energy per atom over the bulk metal": {"PBEsol": 1.07, "r²SCAN+rVV10": 0.97, "RPBE": 0.73}, "binding per atom, against free atoms": {"PBEsol": 5.61, "r²SCAN+rVV10": 4.82, "RPBE": 4.25}, "binding against two clusters, of 2 and 2 atoms": {"PBEsol": 0.69, "r²SCAN+rVV10": 0.75}}, "agreement_on_the_sign": {"binding per atom, against lone adatoms": "all 3 methods agree"}, "changes_of_form": ["In r²SCAN+rVV10 the heaped cluster pulled atoms of this thin slab's middle layer off the held one, so its energy there isn't used.", "In RPBE the heaped cluster pulled atoms of this thin slab's middle layer off the held one, so its energy there isn't used."], "structures_in_PBEsol": {"surface_cell_ang": [[12.41, 0.0], [0.0, 12.41]], "flat": {"shape": "planar", "raised_atoms": 0, "distances_between_neighbours_ang": [2.56, 2.68, 2.69, 2.69, 2.7], "each_atom's_nearest_in_the_slab_ang": ["Ta 2.58, Ta 2.60, N 2.82, N 2.93", "N 2.09", "Ta 2.58, Ta 2.60, N 2.81, N 2.86", "N 2.07"], "heights_over_the_clean_slab's_highest_atom_but_H_ang": [1.96, 1.61, 1.97, 1.6], "largest_move_of_a_slab_atom_but_H_ang": 0.32, "bader_charge_e": -1.42, "atoms'_Hirshfeld_moments_muB": [0.0, 0.0, 0.0, 0.0], "moment_of_the_cell_muB": 0.0, "work_function_eV": 3.93, "binding_within_the_cluster_lifted_off_and_frozen_eV": 10.22, "binding_of_that_frozen_cluster_to_the_slab_eV": 12.22, "distance_to_its_periodic_image_ang": 7.7, "atoms_from_its_middle_ang": ["Rh 1.28 0.00 0.18", "Rh 0.00 -2.33 -0.18", "Rh -1.28 0.00 0.19", "Rh 0.00 2.34 -0.18"], "nearest_slab_atoms_ang": ["N -0.01 3.20 -2.07", "N -0.01 -3.23 -2.06", "Ta 1.57 -1.50 -1.93", "Ta 1.57 1.46 -1.93", "Ta -1.60 -1.49 -1.92", "Ta -1.60 1.46 -1.91", "N -0.02 -0.01 -2.33", "N -3.20 -0.02 -1.94", "N 3.19 -0.02 -2.05"]}, "heaped": {"shape": "three-dimensional", "raised_atoms": 1, "distances_between_neighbours_ang": [2.47, 2.49, 2.5, 2.7, 2.78], "each_atom's_nearest_in_the_slab_ang": ["N 1.96", "N 2.00", "Ta 3.33", "N 1.98"], "heights_over_the_clean_slab's_highest_atom_but_H_ang": [1.46, 1.52, 3.14, 1.52], "largest_move_of_a_slab_atom_but_H_ang": 0.44, "bader_charge_e": -1.25, "atoms'_Hirshfeld_moments_muB": [0.0, 0.0, 0.0, 0.0], "moment_of_the_cell_muB": 0.0, "work_function_eV": 3.99, "binding_within_the_cluster_lifted_off_and_frozen_eV": 11.0, "binding_of_that_frozen_cluster_to_the_slab_eV": 11.09, "distance_to_its_periodic_image_ang": 9.6, "atoms_from_its_middle_ang": ["Rh -0.93 -1.11 -0.45", "Rh -1.06 1.67 -0.39", "Rh 0.24 0.28 1.23", "Rh 1.76 -0.85 -0.39"], "nearest_slab_atoms_ang": ["N -1.29 -1.05 -2.38", "N 1.95 -1.11 -2.34", "N -1.19 2.14 -2.33", "Ta 0.45 0.56 -2.09", "Ta 0.40 -2.72 -2.06", "Ta -2.86 0.54 -2.19", "Ta 3.45 0.53 -2.24", "Ta -2.78 -2.65 -2.25", "Ta 3.44 -2.67 -2.25", "Ta 0.41 3.65 -2.28", "Ta -2.84 3.55 -2.24", "N 1.93 2.09 -2.05"]}}, "lone_adatom": {"binding_against_the_free_atom_eV": {"PBEsol": 5.24, "r²SCAN+rVV10": 4.48, "RPBE": 3.85}, "in_PBEsol": {"each_atom's_nearest_in_the_slab_ang": ["N 1.95"], "heights_over_the_clean_slab's_highest_atom_but_H_ang": [1.4], "largest_move_of_a_slab_atom_but_H_ang": 0.28, "bader_charge_e": -0.43, "atoms'_Hirshfeld_moments_muB": [0.0], "moment_of_the_cell_muB": 0.0, "work_function_eV": 3.46}}, "free_atom's_unpaired_electrons": {"PBEsol": 3.0, "r²SCAN+rVV10": 3.0, "RPBE": 3.0}, "bulk_metal_cohesive_energy_eV": {"PBEsol": 6.67, "r²SCAN+rVV10": 5.79, "RPBE": 4.99}, "clean_slab_in_PBEsol": {"work_function_eV": 3.39}, "other_runs": "Those of the lone adatom, the clean slab and the other references are in this pair's record of two atoms, and each smaller cluster's in its own.", "notes_on_the_results": {"doubts": ["The clean slab is magnetic in r²SCAN+rVV10, which may be an artefact, and the energies there include whatever of that magnetism the metal quenches."]}, "run_times": ["relaxations with a learned potential, and not DFT, 5 runs (100 atoms): 1 to 20 s each on one shared H100.", "search for a cluster's structures on the learned potential PET-MAD-S v1.6.0 (100 atoms): 799 s on 8 vCPUs (AMD EPYC).", "search for a cluster's structures on the learned potential PET-OMat-S v1.0.0 (100 atoms): 605 s on 8 vCPUs (AMD EPYC).", "PBEsol points of a first look at a cluster, in the DFT code, 9 runs (100 atoms): 189 to 348 s each on 16 vCPUs (AMD EPYC).", "PBEsol points of a first look at a cluster (first steps chosen on PET-MAD-S v1.6.0, corrected to them), in the DFT code, 7 runs (100 atoms): 322 to 386 s each on 16 vCPUs (AMD EPYC, Intel Xeon).", "PBEsol points of a first look at a cluster (first steps chosen on PET-OMat-S v1.0.0, corrected to them), in the DFT code, 7 runs (100 atoms): 169 to 445 s each on 16 vCPUs (AMD EPYC, Intel Xeon).", "PBEsol points that relax a cluster (first steps chosen on PET-OMat-S v1.0.0, corrected to them), in the DFT code, 3 runs (100 atoms): 293 to 497 s each on 8 vCPUs (AMD EPYC).", "PBEsol points that relax a cluster, in the DFT code, 2 runs (100 atoms): 369 to 501 s each on 8 vCPUs (AMD EPYC).", "PBEsol points that relax a cluster (first steps chosen on PET-MAD-S v1.6.0, corrected to them), in the DFT code, 2 runs (100 atoms): 403 to 419 s each on 8 vCPUs (AMD EPYC).", "PBEsol points that relax a cluster, with the search for lower states (first steps chosen on PET-OMat-S v1.0.0, corrected to them), in the DFT code (100 atoms): 567 s on 32 vCPUs (AMD EPYC).", "PBEsol points that relax a cluster, with the search for lower states (first steps chosen on PET-MAD-S v1.6.0, corrected to them), in the DFT code (100 atoms): 735 s on 32 vCPUs (Intel Xeon).", "r²SCAN+rVV10 points that relax a cluster, with the search for lower states (first steps chosen on PET-OMat-S v1.0.0, corrected to them), in the DFT code (100 atoms): 3,520 s on 32 vCPUs (AMD EPYC).", "RPBE points that relax a cluster, with the search for lower states (first steps chosen on PET-OMat-S v1.0.0, corrected to them), in the DFT code (100 atoms): 1,213 s on 32 vCPUs (AMD EPYC).", "PBEsol single points of a cluster lifted off its slab, with the search for lower states, in the DFT code, 2 runs (4 atoms): 79 to 104 s each on 8 vCPUs (AMD EPYC).", "r²SCAN+rVV10 points that relax a cluster, with the search for lower states (first steps chosen on PET-MAD-S v1.6.0, corrected to them), in the DFT code (100 atoms): 3,721 s on 32 vCPUs (AMD EPYC).", "RPBE points that relax a cluster, with the search for lower states (first steps chosen on PET-MAD-S v1.6.0, corrected to them), in the DFT code (100 atoms): 2,741 s on 32 vCPUs (Intel Xeon)."]}